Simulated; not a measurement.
{"series": "Competing phases: a (hkl) superlattice of anatase TiO₂ and GeO₂, with 1 and 1 planes of cations in turn, stress-free", "what_changes": "the layers' plane", "about": "These values are gathered from the members' own records, and the series may have further members that aren't given here. A pair of members is compared in the methods that have both. The methods disagree on it if two put it in opposite orders, each by more than any stated margin, and it's otherwise too close to tell if one is within that margin. Signs are counted likewise. A percentage is null where the mean size is within the margin. Agreement between methods doesn't show that they're right.", "quantities": [{"quantity": "its energy over the compounds into which it could split, in meV per formula unit", "methods_and_checks": ["DFT in VASP at 0 K, in small ordered cells, from structures that the learned potential PET-MAD proposed. Each functional has its own relaxations, but for HSE06, which is on the r²SCAN+rVV10 structures. For such cells it has no check against measurements."], "members": [{"member": "(001)", "r²SCAN+rVV10": 195.5, "PBEsol": 141.1, "LDA": 170.1, "HSE06": 154.4}, {"member": "(100)", "r²SCAN+rVV10": 183.1, "PBEsol": 134.7, "LDA": 161.6, "HSE06": 137.5}], "agreement": {"margin": 1.5, "all methods": {"on_each_member's_sign": {"agree": 2, "disagree": 0}, "on_each_pair's_order": {"agree": 1, "disagree": 0}}, "PBEsol against r²SCAN+rVV10": {"on_each_member's_sign": {"agree": 2, "disagree": 0}, "on_each_pair's_order": {"agree": 1, "disagree": 0}, "mean_difference": -51.4, "mean_absolute_difference_as_percent_of_the_mean_size": 27.2, "mean_absolute_difference_in_changes_between_members_as_percent_of_their_mean_size": 48.4}, "LDA against r²SCAN+rVV10": {"on_each_member's_sign": {"agree": 2, "disagree": 0}, "on_each_pair's_order": {"agree": 1, "disagree": 0}, "mean_difference": -23.5, "mean_absolute_difference_as_percent_of_the_mean_size": 12.4, "mean_absolute_difference_in_changes_between_members_as_percent_of_their_mean_size": 31.5}, "HSE06 against r²SCAN+rVV10": {"on_each_member's_sign": {"agree": 2, "disagree": 0}, "on_each_pair's_order": {"agree": 1, "disagree": 0}, "mean_difference": -43.3, "mean_absolute_difference_as_percent_of_the_mean_size": 22.9, "mean_absolute_difference_in_changes_between_members_as_percent_of_their_mean_size": 36.3}}}]}